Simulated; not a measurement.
{"formula": "GeNb2O6", "space_group": "R3m", "property": "elastic stiffness", "method": {"name": "r²SCAN, from the stresses under strains of about 1% with the atoms relaxed, at 0 K", "program": "dft", "known_error": "In our tests of r²SCAN on semiconductors and insulators without moments, the bulk modulus was typically 6% from the measured one (167 crystals), and the shear modulus 4%, mostly too high (57)."}, "notes": ["The constants are the independent ones, in Voigt's notation, with x along a and y in the plane of a and b.", "The first three moduli are a polycrystal's, as Hill's means of Reuss's and Voigt's bounds, and they give the sound speeds and the Debye temperature. The hydrostatic bulk modulus is a single crystal's, in the limit of zero pressure. The minimum conductivity is Cahill's estimate of what vibrations alone would carry in the same solid fully disordered, at high temperature, and isn't the crystal's.", "An elastically stable crystal can still have unstable vibrations.", "The remaining notes are on the crystal's structure and ground state.", "The gap in r²SCAN is typically 20 to 30% too narrow, by our tests."], "caution": "The crystal's structure or ground state is in some doubt; see the notes after the results.", "structure": {"cell": {"a": 10.513, "c": 11.497}, "sites": [["Ge", "3a", 0, 0, 0], ["Ge", "3a", 0, 0, 0.2375], ["Ge", "3a", 0, 0, 0.5761], ["Nb", "18c", 0.0156, 0.3389, 0.1217], ["O", "9b", 0.0839, 0.9161, 0.1143], ["O", "9b", 0.155, 0.845, 0.7712], ["O", "9b", 0.1826, 0.8174, 0.4978], ["O", "9b", 0.2366, 0.7634, 0.1602], ["O", "18c", 0.0503, 0.3803, 0.9675]], "relaxed_in": "r²SCAN", "starting_structure": "a guess, made by putting other elements into another crystal's structure, and relaxing or resizing it with learned potentials"}, "values": {"bulk_modulus_GPa": 64.0, "shear_modulus_GPa": 47.7, "young_modulus_GPa": 115, "poisson_ratio": 0.2, "elastically_stable": true, "elastic_constants_GPa": {"C11": 171, "C12": 84.6, "C13": -6.1, "C33": 125, "C44": 38.7, "C14": 0.4}, "density_g_per_cm3": 4.81, "hydrostatic_bulk_modulus_GPa": 60.1, "bulk_modulus_bounds_GPa": [60.1, 67.9], "shear_modulus_bounds_GPa": [45.1, 50.4], "universal_anisotropy_index": 0.72, "bulk_over_shear_modulus": 1.34, "young_moduli_along_x_y_z_GPa": [129, 129, 125], "linear_compressibilities_along_x_y_z_per_TPa": [4.11, 4.11, 8.42], "longitudinal_sound_speed_km_per_s": 5.15, "transverse_sound_speed_km_per_s": 3.15, "mean_sound_speed_km_per_s": 3.48, "debye_temperature_K": 434, "minimum_lattice_thermal_conductivity_W_per_m_K": 1.1}, "ground_state": {"method": "r²SCAN", "program": "dft", "energy_above_hull_meV_per_atom": 75, "magnetic_order": "none"}, "notes_on_the_results": {"notes": ["The remaining notes are on the crystal's structure and ground state.", "Another structure of this formula, one built by analogy with a form of SnNb₂O₆, in space group Cc, lies 57 meV per atom below the crystal."]}, "run_times": {"this_property": ["r²SCAN relaxation in a fixed cell for the elastic constants, 5 runs (27 atoms, 54 k-points): from 12 s (1 step) to 48 s (8 steps) on 16 vCPUs (AMD EPYC), summing to 3.3 min."]}}